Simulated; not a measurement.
{"formula": "LaAl7", "space_group": "Fm-3m", "property": "Bader charges", "method": {"name": "r²SCAN, with Bader's analysis of the density", "program": "our DFT code", "known_error": "In our tests on over 100 crystals, our DFT code's and VASP's mean charges of an element differed by 0.01 e in the median, and by about 0.3 e at most, in perchlorates, where our DFT code's match a calculation with all the electrons."}, "notes": ["Sites are numbered by element in the order of the structure's list, and are given only where an element's atoms differ by 0.05 e or more.", "A Bader charge is not an oxidation state: in a salt it's usually smaller, and in an alloy it also counts how the atoms share the space.", "Our own script averages the atoms' charges, and gives any maximum of the density on a bond between two like atoms of a non-metal or metalloid to those atoms.", "Electrons between the atoms, as in an electride, count as an atom's unless the density has a maximum there."], "structure": {"cell": {"a": 8.506}, "sites": [["La", "4a", 0, 0, 0], ["Al", "4b", 0.5, 0.5, 0.5], ["Al", "24d", 0, 0.25, 0.25]], "relaxed_in": "r²SCAN", "starting_structure": "a guess, made by putting other elements into a known structure and scaling its cell"}, "values": {"mean_charges_e": {"La": 0.6, "Al": -0.09}, "charges_of_unlike_sites_e": {"Al1": 0.12, "Al2": -0.12}, "mean_basin_volumes_Å3": {"La": 21.8, "Al": 18.9}}, "ground_state": {"method": "r²SCAN", "program": "our DFT code", "energy_above_hull_meV_per_atom": 275, "magnetic_order": "none"}, "run_times": {"this_property": ["Our DFT code, r²SCAN single point with Bader charges (8 atoms, 8×8×8 k-mesh): 7 s on 4 vCPUs (AMD EPYC)."]}}